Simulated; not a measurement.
{"property": "local vibrational modes of a defect", "host": "In₀.₅Ga₀.₅As, with In and Ga in alternate (001) planes (the real alloy is mostly random)", "formula": "InGaAs2", "defect": "Be on a site of Ga paired with Te on a site of As", "symbol": "Be_Ga–Te_As", "charge": "0", "space_group_of_the_host": "P-4m2", "series": ["Local modes of Be on a site of Ga paired with another defect, in In₀.₅Ga₀.₅As, with In and Ga in alternate (001) planes (the real alloy is mostly random)", "Local modes of Be_Ga–Te_As in In₀.₅Ga₀.₅As, with In and Ga in alternate (001) planes (the real alloy is mostly random), by charge", "Local modes of Be_Ga–Te_As(0) across hosts"], "method": "Every value is calculated by DFT, and not measured, in the plane-wave PAW program VASP 6.6.1, and is in the meta-GGA r²SCAN unless it's under another method's name. The cell has 64 sites, on the lattice of r²SCAN in our DFT code, with a shifted 2×2×2 k-mesh, a cutoff of 500 eV and the PAW files As_GW, Be, Ga_d_GW, In_d and Te_GW. Each run began with a rough one in PBEsol. The form and spin that it starts from were the lowest at this charge in HSE06, in a search of many sites, shapes and spins in our DFT code, on an earlier build, in which this charge is stable for some Fermi levels. That leaves out states whose carrier spreads into the host's bands. Such a search misses a lower form in about 4% of cases. r²SCAN relaxed that start, and moved the light atom (Be#1) by ±0.02 Å along three axes. The other force constants began as the perfect supercell's in r²SCAN, with guessed springs for new bonds. Those that a local mode needs were then calculated, by further moves along it, until at least 95% of it lay along calculated moves. That analysis is by our own code. To compare methods, r²SCAN, the screened hybrid HSE06 and the GGAs PBEsol and RPBE were each set to relax the defect in a cell of 64 sites with one k-point, and to move it there along the highest of those modes, up to three (only the highest of a degenerate set), allowing for a small change in their shape. All keep that one lattice. Each method's own would change its values. There is no dispersion term, spin–orbit coupling, temperature or zero-point expansion of the lattice.", "lab_check": "For modes of heavier atoms, r²SCAN passed a check against 45 measured lines in semiconductors, with none in an oxide. It found no mode for one. Its harmonic values of the rest were 2.0% off on average and 9% at worst, and its changes between defects in one host were 8% off, with the right sign in 269 of the 270 that were over 3%. HSE06 was about 2% off, and PBEsol and RPBE 3 to 4% too low. Over both H and heavier atoms, 45 isotope shifts were 4.6% off. Most of the measured lines were read in abstracts, reviews and tables, and no mode in a gap of the host's bands was among them.", "known_error": "No larger cell was tried in this host. In silicon, a cell of this size with this k-mesh mostly gave wavenumbers up to 3% lower than one of 216 sites, and another structure for H beside Pt or Ag. Harder PAW files at 950 eV changed 115 defects' modes by 0.5% on average and 7% at most. Moving every atom changed three defects' by at most 0.2%. A mode near a band's edge can count as local in one cell and not in another, and one can be missed if it's weakly localised, above all in a gap, or if it lies mostly on a displaced neighbour. Under 1,000 cm⁻¹ HSE06's values, which come from its forces, are now and then rough. ", "definitions": "A local mode here lies outside the perfect crystal's phonon bands (over 1% above their top, or in a gap and 2.5% clear of them), and has at least 30% of its kinetic energy on the light atoms and their neighbours. The defect's other atoms may have modes of their own, which are given apart, and only where they were calculated and lie over 2% above the bands. The point group is that of the atoms within about 3 Å of the defect, to 0.05 Å. Modes that it makes degenerate are given as one, at their mean, since the cell's shape and its k-points can split them, and can lower the point group too. Wavenumbers are harmonic unless they're called anharmonic, and are for each element's commonest isotope. Whether a mode shows in infrared absorption or Raman scattering isn't calculated. A light atom's force constants and own wavenumbers are with every other atom held, along its three principal axes, and aren't lines of a spectrum. Its quartiles are those of the wavenumbers among which its kinetic energy along that axis is shared once all atoms move. Inside the host's bands these are rough, since they rest mostly on the perfect crystal's force constants, and are no sharp lines. A small v is a vacancy.", "notes": ["The perfect host's force constants were partly calculated with the PAW file In_d_GW in place of In_d."], "structure_in_r²SCAN": {"shape": "One Be lies on a 4-fold site of Ga, with 3 As at 2.28 to 2.30 Å and 1 Te at 2.57 Å. One Te lies on a 4-fold site of As, with 1 Be at 2.57 Å, 1 Ga at 2.72 Å and 2 In at 2.83 to 2.84 Å. Those two atoms are 2.57 Å apart.", "point_group": "Cs", "atoms_Å": {"Be#1": "0.000 0.000 0.000", "As#2": "1.823 0.000 -1.375", "As#3": "-0.149 -1.960 1.188", "As#4": "-0.150 1.959 1.189", "Te#5": "-2.148 0.003 -1.408"}, "largest_force_left_eV/Å": 0.009}, "electrons_in_r²SCAN": {"net_spin_μB": 0, "least_gap_within_one_spin_at_the_k_point_eV": 1.42, "energies_of_other_net_spins_above_it_unrelaxed_with_64_sites_and_one_k_point_eV": {"2 μB": 1.38}}, "top_of_the_host's_phonon_bands_in_r²SCAN": "267 cm⁻¹, from the force constants of a perfect cell of 216 sites. Those lack the long-range field of the longest longitudinal optical waves, which may lie higher, or in a gap. Without that field a gap among the optical bands can also close, and a mode in it then isn't listed.", "local_modes": [{"r²SCAN_wavenumber_cm⁻¹": 465, "degeneracy": 1, "lies": "74% above the host's phonon bands", "motion": "It mainly stretches As#2–Be#1.", "shares_of_its_kinetic_energy": {"Be#1": 0.93, "As#2": 0.04}, "moves_for_a_longest_of_1": {"Be#1": "-0.63 0.01 0.78", "As#2": "0.06 0.00 -0.05"}, "changes_of_bonds_with_those_moves": {"Be#1–As#2": 1.05, "Be#1–As#3": -0.47, "Be#1–As#4": -0.49}, "direction_of_Be#1's_move": "39° from the c axis", "by_method_with_64_sites_and_one_k_point_cm⁻¹": {"r²SCAN": 478, "HSE06": 488, "PBEsol": 474, "RPBE": 502}, "methods'_range_as_%_of_their_mean": 5.7}, {"r²SCAN_wavenumber_cm⁻¹": 460, "degeneracy": 1, "lies": "72% above the host's phonon bands", "shares_of_its_kinetic_energy": {"Be#1": 0.93, "As#3": 0.03, "As#4": 0.03}, "moves_for_a_longest_of_1": {"Be#1": "0.01 1.00 -0.01", "As#3": "0.00 -0.06 0.03", "As#4": "0.00 -0.06 -0.03"}, "changes_of_bonds_with_those_moves": {"Be#1–As#3": 0.92, "Be#1–As#4": -0.91}, "direction_of_Be#1's_move": "89° from the c axis", "by_method_with_64_sites_and_one_k_point_cm⁻¹": {"r²SCAN": 448, "HSE06": 457, "PBEsol": 451, "RPBE": 473}, "methods'_range_as_%_of_their_mean": 5.4}, {"r²SCAN_wavenumber_cm⁻¹": 359, "degeneracy": 1, "lies": "34% above the host's phonon bands", "shares_of_its_kinetic_energy": {"Be#1": 0.93}, "moves_for_a_longest_of_1": {"Be#1": "0.78 0.00 0.63"}, "changes_of_bonds_with_those_moves": {"Be#1–As#2": -0.28, "Be#1–As#3": -0.31, "Be#1–As#4": -0.31, "Be#1–Te#5": 1.02}, "direction_of_Be#1's_move": "51° from the c axis", "by_method_with_64_sites_and_one_k_point_cm⁻¹": {"r²SCAN": 359, "HSE06": 375, "PBEsol": 374, "RPBE": 401}, "methods'_range_as_%_of_their_mean": 11.1}], "light_atoms_in_r²SCAN": [{"atom": "Be#1", "neighbours_Å": {"As#2": 2.284, "As#3": 2.297, "As#4": 2.297, "Te#5": 2.568}, "principal_axes": [{"axis": "-0.63 0.01 0.78", "force_constant_eV/Å²": 6.73, "own_wavenumber_cm⁻¹": 451, "quartiles_cm⁻¹": [470, 470, 470]}, {"axis": "0.01 1.00 -0.01", "force_constant_eV/Å²": 6.57, "own_wavenumber_cm⁻¹": 445, "quartiles_cm⁻¹": [460, 460, 460]}, {"axis": "0.78 0.00 0.63", "force_constant_eV/Å²": 4.03, "own_wavenumber_cm⁻¹": 349, "quartiles_cm⁻¹": [360, 360, 360]}]}], "bonds_by_method_with_64_sites_and_one_k_point_Å": {"mean from Be#1 to As#2, As#3 and As#4": {"r²SCAN": 2.293, "HSE06": 2.289, "PBEsol": 2.286, "RPBE": 2.268}}, "host_crystal": {"primitive_cell_Å": ["4.1530 0.0000 0.0000", "0.0000 4.1530 0.0000", "0.0000 0.0000 5.9224"], "supercell_matrices": {"64 sites": [[2, -2, 0], [2, 2, 0], [0, 0, 2]]}}, "run_times": ["r²SCAN relaxation, force constants and local modes, in VASP, in the small cell, on a 2×2×2 k-mesh (64 atoms): 2,373 s on 32 vCPUs (AMD EPYC).", "r²SCAN relaxation and displacements, in VASP, in the small cell (64 atoms): 820 s on 16 vCPUs (AMD EPYC).", "HSE06 relaxation and displacements, in VASP, in the small cell (64 atoms): 2,726 s on 32 vCPUs (AMD EPYC).", "PBEsol relaxation and displacements, in VASP, in the small cell (64 atoms): 572 s on 16 vCPUs (AMD EPYC).", "RPBE relaxation and displacements, in VASP, in the small cell (64 atoms): 690 s on 16 vCPUs (AMD EPYC).", "r²SCAN single point at another spin, in VASP, in the small cell (64 atoms): 151 s on 32 vCPUs (Intel Xeon)."]}